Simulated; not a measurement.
{"material": "Pnma LaScO₃(001) on Fd-3m ZnGa₂O₄(110)", "family": "junctions of semiconductors and insulators", "design": {"substrate": "ZnGa2O4", "film": "LaScO3", "fit": 1}, "method": "One abrupt interface between two stoichiometric slabs in vacuum, at 0 K, with the film strained to the substrate. Indices are on the axes of each space group's standard setting. Each crystal was relaxed beforehand in r²SCAN+rVV10 in VASP. The learned potential PET-MAD ranked its faces and endings, and with D3 chose the arrangement, and but for magnetic metals and some other magnets set the film's thinning and inner displacements and each slab's far face, which DFT holds as they are. r²SCAN+rVV10 in our DFT code (PAW, 480 eV, dipole correction) relaxed up to 6 Å on each side of the interface, and the same atoms of each slab alone, for up to three pairs of endings. The values are those of the pair with the highest work of separation less the cost of its two cuts, which is the potential's less what the bare slabs gain in DFT. Band edges are those of the unstrained bulk crystals in HSE06, plus any spin–orbit shift from r²SCAN in VASP, lined up by the atoms' potentials in each slab's middle, and followed to the interface along any field there.", "check_against_measurements": {"summary": "The valence offsets were compared with published measurements on 103 pairs, whatever face was measured, and the conduction offsets on 40, many of them derived from measured gaps. They were 0.91 and 0.93 eV off (root mean square). Half of the valence offsets were within 0.38 eV, but 19 missed by over 1 eV, and the worst by 3.9 eV. Sorted afterwards, those with a face that is said to be made neutral by a partly filled plane, or with a warning of a field, did no better than predicting no change, and those with a gap of over 6 eV were about 1.2 eV off. The work and the dipole are unchecked. About a fifth of the library was added after this comparison: most of its magnets, ordered alloys and semimetals, every crystal of over 24 atoms, and those with Pr, Nd or a noble gas.", "properties": {"valence offset": {"bar": "missed, with a mean error in a change of 0.92 eV, against a bar of 0.35 and 1.76 for predicting no change", "least_change_taken_as_resolved": "0.95 eV"}, "conduction offset": {"bar": "missed, with a mean error in a change of 0.70 eV, against a bar of 0.35 and 1.42 for predicting no change", "least_change_taken_as_resolved": "0.95 eV"}}}, "known_limit": "Our DFT code often warns that a k-mesh, which is shifted off Γ, lacks the crystal's symmetry. For 107 bulk crystals with that warning, the HSE06 gaps were within 0.1 eV of VASP's. Its effect on the slabs is untested.", "warnings": ["Nothing tests how far the two crystals would react in time, or whether this interface could be grown. Other faces, endings or oxygen contents can give very different values."], "caution": "Some of these results are doubtful; see the notes after them.", "substrate": {"formula": "ZnGa2O4", "space_group": "Fd-3m", "lattice_lengths_A": [8.322, 8.322, 8.322], "face": "(110)", "cells_in_the_ending": 1, "outer_planes_before_relaxing": "GaO₂, Zn₂Ga₂O₄ at 1.6 Å, Ga₂O₄ at 3.1 Å (the cut goes through a plane of Ga₂O₄, and leaves it partly filled, with GaO₂)", "on_the_relaxed_bare_face": "each element's outermost atom lies at a depth of 0.0 Å for O, 0.4 Å for Ga and 1.4 Å for Zn", "hse06_gap_eV": 4.42, "r2scan_rvv10_gap_without_spin_orbit_coupling_eV": 3.2, "spin_orbit_coupling_included": true, "bare_ionisation_energy_eV": 8.67, "bare_electron_affinity_eV": 4.25}, "film": {"formula": "LaScO3", "space_group": "Pnma", "lattice_lengths_A": [5.786, 8.083, 5.672], "face": "(001)", "cells_in_the_ending": 1, "outer_planes_before_relaxing": "O₂, O at 0.6 Å, La₂Sc₂ at 1.2 Å, O at 1.7 Å", "on_the_relaxed_bare_face": "each element's outermost atom lies at a depth of 0.0 Å for O, 0.8 Å for La and 0.9 Å for Sc", "note": "The lattice lengths are the unstrained crystal's, and the bare levels the strained film's.", "hse06_gap_eV": 5.84, "r2scan_rvv10_gap_without_spin_orbit_coupling_eV": 4.51, "spin_orbit_coupling_included": true, "bare_ionisation_energy_eV": 6.45, "bare_electron_affinity_eV": 0.61}, "fit": "1 cell of LaScO₃(001) on 1 of ZnGa₂O₄(110), with [100] along [1-10], in 49.0 Å² and 168 atoms; the film is strained by +3.0% and +1.7% in the plane and −1.7% along its normal", "values": {"valence_offset_eV": 0.27, "conduction_offset_eV": 1.69, "work_of_separation_J_per_m2": 2.55, "shortest_distance_across_A": 1.85, "interface_dipole_eV": -1.95, "alignment": "staggered (type II), with the lower conduction edge in ZnGa₂O₄ and the higher valence edge in LaScO₃"}, "standard_errors": {}, "definitions": {"valence_offset_eV": "The film's valence edge less the substrate's.", "conduction_offset_eV": "The film's conduction edge less the substrate's.", "work_of_separation_J_per_m2": "The energy to part the interface into two relaxed slabs, with the film still strained.", "shortest_distance_across_A": "The shortest distance between an atom of the substrate and one of the film.", "interface_dipole_eV": "How far joining raises the film's levels against the substrate's, from where a common vacuum level puts them."}, "search": ["the learned potential PET-MAD, with D3's dispersion, relaxed 30 placings of 2 pairs of endings, and has a work of separation of 2.66 J/m² for this one", "ZnGa₂O₄ ends, before relaxing and in one cell of its face, in GaO₂, Zn₂Ga₂O₄ at 1.6 Å, Ga₂O₄ at 3.1 Å (the cut goes through a plane of Ga₂O₄, and leaves it partly filled, with GaO₂)", "LaScO₃ ends, before relaxing and in one cell of its face, in O₂, O at 0.6 Å, La₂Sc₂ at 1.2 Å, O at 1.7 Å"], "other_endings": ["in the same DFT with LaScO₃ ending in O, O at 0.5 Å, O at 1.1 Å, La₂Sc₂ at 1.7 Å (the cut goes through a plane of O₂, and leaves it partly filled, with O), which ranks 0.12 J/m² behind: valence offset +0.31 eV, conduction offset +1.73 eV, dipole −1.95 eV and work of separation 2.55 J/m², with a bare ionisation energy of 6.40 eV for LaScO₃ and O–Ga nearest across (its joined cell's furthest atom, of O, moved 2.88 Å; less sure, for a rearranged joined cell and a rearranged bare slab)"], "bonding": "shortest distance across 1.85 Å (O–Ga, the film's atom first); contacts within 1.17 times their covalent radii and 0.7 Å of both atoms' shortest: O–Ga 4.1 per nm² at 1.85–2.03 Å, O–Zn 2.0 per nm² at 1.97 Å, Sc–O 4.1 per nm² at 2.03 Å, La–O 4.1 per nm² at 2.46–3.09 Å", "structure": {"cell_A": [[5.885, 0.0, 0.0], [0.0, 8.322, 0.0], [0.0, 0.0, 53.76]], "symbols": "O Ga O Zn Zn Ga Ga O O O O O O Ga Ga O O Zn Zn Ga Ga O O O O O O Ga Ga O O Zn Zn Ga Ga O O O O O O Ga Ga O O Zn Zn Ga Ga O O O O O O Ga Ga O O Zn Zn Ga Ga O O O O O O Ga Ga O O Zn Zn Ga Ga O O O O O O Ga Ga O O Zn Zn Ga Ga O O O O O Ga O O O O La Sc Sc La O O O O O O La Sc Sc La O O O O O O La Sc Sc La O O O O O O La Sc Sc La O O O O O O La Sc Sc La O O O O O O La Sc Sc La O O O O O O La Sc Sc La O O O", "substrate_atoms": 98, "positions_from_the_learned_potential_A": [[2.95, 4.87, 6.99], [2.95, 3.18, 7.41], [2.94, 1.29, 7.37], [2.94, 6.18, 8.38], [5.88, 3.94, 8.99], [1.6, 0.92, 8.77], [4.28, 0.91, 8.77], [4.34, 2.92, 8.74], [4.46, 7.41, 8.69], [1.55, 2.93, 8.74], [1.43, 7.41, 8.69], [2.94, 1.16, 10.14], [0.0, 0.96, 9.87], [0.0, 7.22, 9.95], [2.94, 3.12, 10.22], [2.94, 5.07, 10.25], [0.0, 5.3, 10.26], [5.88, 2.03, 11.59], [2.94, 8.23, 11.66], [4.4, 5.24, 11.6], [1.49, 5.24, 11.6], [1.31, 7.18, 11.59], [1.58, 3.22, 11.62], [4.57, 7.18, 11.59], [4.31, 3.22, 11.62], [0.0, 5.3, 12.93], [2.94, 5.11, 12.93], [2.94, 3.12, 13.07], [0.0, 7.28, 13.07], [0.0, 0.95, 13.2], [2.94, 1.14, 13.2], [2.94, 6.24, 14.54], [0.0, 4.16, 14.54], [1.47, 1.04, 14.54], [4.41, 1.04, 14.54], [4.28, 3.03, 14.54], [4.55, 7.38, 14.54], [1.61, 3.03, 14.54], [1.34, 7.38, 14.54], [2.94, 1.14, 15.87], [0.0, 0.95, 15.87], [0.0, 7.28, 16.01], [2.94, 3.12, 16.01], [2.94, 5.11, 16.14], [0.0, 5.3, 16.14], [0.0, 2.08, 17.48], [2.94, 0.0, 17.48], [4.41, 5.2, 17.48], [1.47, 5.2, 17.48], [1.34, 7.19, 17.48], [1.61, 3.22, 17.48], [4.55, 7.19, 17.48], [4.28, 3.22, 17.48], [0.0, 5.3, 18.82], [2.94, 5.11, 18.82], [2.94, 3.12, 18.95], [0.0, 7.28, 18.95], [0.0, 0.95, 19.09], [2.94, 1.14, 19.09], [2.94, 6.24, 20.42], [0.0, 4.16, 20.42], [1.47, 1.04, 20.42], [4.41, 1.04, 20.42], [4.28, 3.03, 20.42], [4.55, 7.38, 20.42], [1.61, 3.03, 20.42], [1.34, 7.38, 20.42], [2.94, 1.14, 21.76], [0.0, 0.95, 21.76], [0.0, 7.28, 21.89], [2.94, 3.12, 21.89], [2.94, 5.11, 22.03], [0.0, 5.3, 22.03], [5.88, 2.05, 23.37], [2.95, 8.3, 23.34], [4.41, 5.21, 23.35], [1.47, 5.21, 23.34], [1.33, 7.18, 23.38], [1.58, 3.22, 23.32], [4.56, 7.19, 23.4], [4.29, 3.21, 23.37], [5.88, 5.3, 24.72], [2.94, 5.06, 24.68], [2.9, 3.07, 24.72], [0.01, 7.26, 24.91], [0.01, 0.96, 25.03], [2.95, 1.15, 24.95], [2.91, 6.32, 26.17], [0.02, 4.3, 26.36], [1.47, 0.95, 26.35], [4.42, 1.04, 26.26], [4.37, 3.01, 26.41], [4.53, 7.43, 26.34], [1.56, 3.02, 26.17], [1.33, 7.37, 26.31], [3.03, 1.12, 27.58], [2.84, 3.35, 27.46], [3.26, 5.17, 27.73], [4.0, 1.17, 46.77], [4.0, 5.0, 46.77], [2.28, 7.25, 46.15], [5.07, 3.09, 46.01], [2.2, 5.18, 45.86], [2.2, 0.99, 45.85], [4.7, 7.25, 46.04], [1.73, 3.08, 45.68], [0.28, 0.55, 44.86], [0.27, 5.61, 44.86], [3.11, 0.72, 44.13], [3.11, 5.45, 44.13], [4.73, 3.08, 43.73], [1.68, 7.24, 43.31], [4.97, 5.17, 43.18], [4.97, 1.0, 43.18], [2.3, 3.09, 43.07], [5.15, 7.25, 42.65], [0.78, 1.49, 42.03], [0.78, 4.68, 42.03], [3.75, 1.46, 41.52], [3.75, 4.71, 41.52], [2.21, 7.24, 40.94], [5.23, 3.08, 40.48], [2.01, 5.16, 40.39], [2.01, 1.0, 40.39], [4.67, 7.25, 40.3], [1.81, 3.08, 39.84], [0.27, 0.54, 39.26], [0.27, 5.62, 39.26], [3.21, 0.55, 38.73], [3.21, 5.62, 38.73], [4.75, 3.08, 38.15], [1.73, 7.24, 37.69], [4.95, 5.16, 37.6], [4.95, 1.0, 37.6], [2.29, 3.08, 37.51], [5.15, 7.24, 37.05], [0.81, 1.46, 36.47], [0.81, 4.7, 36.47], [3.75, 1.46, 35.94], [3.75, 4.71, 35.94], [2.21, 7.24, 35.37], [5.23, 3.08, 34.9], [2.01, 5.16, 34.81], [2.01, 1.0, 34.81], [4.67, 7.25, 34.73], [1.81, 3.08, 34.26], [0.27, 0.54, 33.68], [0.27, 5.62, 33.69], [3.21, 0.5, 33.18], [3.21, 5.66, 33.19], [4.73, 3.07, 32.61], [1.67, 7.24, 32.16], [4.94, 5.22, 32.03], [4.92, 0.93, 32.01], [2.34, 3.09, 31.93], [5.2, 7.24, 31.45], [0.76, 1.48, 30.9], [0.8, 4.72, 30.97], [3.72, 1.45, 30.44], [3.74, 4.69, 30.48], [1.8, 7.26, 29.67], [5.37, 3.08, 29.44], [2.07, 5.24, 29.37], [2.06, 0.98, 29.35], [5.28, 7.13, 28.63], [1.96, 3.1, 29.08], [0.21, 1.02, 27.94], [0.28, 5.07, 28.16]], "relaxed_positions_A": [[2.95, 4.87, 6.99], [2.95, 3.18, 7.41], [2.94, 1.29, 7.37], [2.94, 6.18, 8.38], [5.88, 3.94, 8.99], [1.6, 0.92, 8.77], [4.28, 0.91, 8.77], [4.34, 2.92, 8.74], [4.46, 7.41, 8.69], [1.55, 2.93, 8.74], [1.43, 7.41, 8.69], [2.94, 1.16, 10.14], [0.0, 0.96, 9.87], [0.0, 7.22, 9.95], [2.94, 3.12, 10.22], [2.94, 5.07, 10.25], [0.0, 5.3, 10.26], [5.88, 2.03, 11.59], [2.94, 8.23, 11.66], [4.4, 5.24, 11.6], [1.49, 5.24, 11.6], [1.31, 7.18, 11.59], [1.58, 3.22, 11.62], [4.57, 7.18, 11.59], [4.31, 3.22, 11.62], [0.0, 5.3, 12.93], [2.94, 5.11, 12.93], [2.94, 3.12, 13.07], [0.0, 7.28, 13.07], [0.0, 0.95, 13.2], [2.94, 1.14, 13.2], [2.94, 6.24, 14.54], [0.0, 4.16, 14.54], [1.47, 1.04, 14.54], [4.41, 1.04, 14.54], [4.28, 3.03, 14.54], [4.55, 7.38, 14.54], [1.61, 3.03, 14.54], [1.34, 7.38, 14.54], [2.94, 1.14, 15.87], [0.0, 0.95, 15.87], [0.0, 7.28, 16.01], [2.94, 3.12, 16.01], [2.94, 5.11, 16.14], [0.0, 5.3, 16.14], [0.0, 2.08, 17.48], [2.94, 0.0, 17.48], [4.41, 5.2, 17.48], [1.47, 5.2, 17.48], [1.34, 7.19, 17.48], [1.61, 3.22, 17.48], [4.55, 7.19, 17.48], [4.28, 3.22, 17.48], [0.0, 5.3, 18.82], [2.94, 5.11, 18.82], [2.94, 3.12, 18.95], [0.0, 7.28, 18.95], [0.0, 0.95, 19.09], [2.94, 1.14, 19.09], [2.94, 6.24, 20.42], [0.0, 4.16, 20.42], [1.47, 1.04, 20.42], [4.41, 1.04, 20.42], [4.28, 3.03, 20.42], [4.55, 7.38, 20.42], [1.61, 3.03, 20.42], [1.34, 7.38, 20.42], [2.94, 1.14, 21.76], [0.0, 0.95, 21.76], [0.0, 7.28, 21.89], [2.94, 3.12, 21.89], [2.94, 5.11, 22.03], [0.0, 5.3, 22.03], [5.88, 2.06, 23.38], [2.94, 8.31, 23.36], [4.41, 5.21, 23.36], [1.47, 5.21, 23.35], [1.33, 7.18, 23.37], [1.59, 3.21, 23.32], [4.56, 7.18, 23.39], [4.29, 3.21, 23.35], [5.88, 5.3, 24.71], [2.94, 5.06, 24.67], [2.92, 3.07, 24.73], [0.0, 7.27, 24.92], [0.0, 0.96, 25.02], [2.97, 1.15, 24.95], [2.91, 6.32, 26.18], [0.0, 4.3, 26.37], [1.47, 0.96, 26.34], [4.45, 1.04, 26.31], [4.35, 3.03, 26.38], [4.53, 7.42, 26.34], [1.55, 3.03, 26.16], [1.34, 7.38, 26.29], [3.01, 1.14, 27.58], [2.82, 3.36, 27.46], [3.24, 5.17, 27.73], [3.99, 1.17, 46.78], [3.98, 5.0, 46.79], [2.27, 7.25, 46.17], [5.06, 3.09, 46.02], [2.18, 5.18, 45.87], [2.18, 0.99, 45.86], [4.68, 7.25, 46.05], [1.72, 3.09, 45.69], [0.26, 0.55, 44.87], [0.26, 5.61, 44.87], [3.1, 0.72, 44.14], [3.1, 5.45, 44.14], [4.71, 3.08, 43.75], [1.67, 7.24, 43.32], [4.95, 5.17, 43.19], [4.95, 1.0, 43.19], [2.28, 3.09, 43.08], [5.14, 7.25, 42.66], [0.77, 1.49, 42.04], [0.77, 4.68, 42.04], [3.74, 1.46, 41.53], [3.73, 4.71, 41.53], [2.2, 7.24, 40.95], [5.22, 3.08, 40.49], [2.0, 5.16, 40.4], [1.99, 1.01, 40.4], [4.65, 7.25, 40.31], [1.79, 3.08, 39.85], [0.26, 0.54, 39.27], [0.25, 5.62, 39.28], [3.2, 0.55, 38.74], [3.2, 5.62, 38.74], [4.74, 3.08, 38.17], [1.71, 7.24, 37.7], [4.94, 5.16, 37.62], [4.94, 1.0, 37.61], [2.28, 3.08, 37.52], [5.14, 7.24, 37.06], [0.79, 1.46, 36.49], [0.79, 4.7, 36.48], [3.74, 1.46, 35.95], [3.73, 4.71, 35.96], [2.2, 7.24, 35.38], [5.22, 3.08, 34.92], [2.0, 5.16, 34.83], [1.99, 1.01, 34.83], [4.65, 7.25, 34.74], [1.79, 3.08, 34.27], [0.26, 0.54, 33.7], [0.25, 5.62, 33.7], [3.19, 0.53, 33.17], [3.19, 5.64, 33.18], [4.74, 3.07, 32.57], [1.66, 7.24, 32.17], [4.93, 5.23, 32.03], [4.92, 0.93, 32.02], [2.34, 3.09, 31.96], [5.18, 7.24, 31.44], [0.76, 1.47, 30.9], [0.8, 4.73, 30.98], [3.72, 1.42, 30.41], [3.74, 4.71, 30.46], [1.78, 7.26, 29.66], [5.36, 3.09, 29.48], [2.06, 5.24, 29.38], [2.06, 0.98, 29.36], [5.26, 7.11, 28.66], [1.96, 3.1, 29.09], [0.15, 1.03, 27.89], [0.26, 5.07, 28.16]], "largest_force_eV_per_A": 0.032}, "notes_on_the_results": {"warnings": ["ZnGa₂O₄'s bare levels, and so the dipole, are those of its partly filled plane, and may be far from a real surface's. So may the line-up, where the crystals hardly bond."]}, "run_times": ["structure search with the learned potential PET-MAD and D3 (168 atoms): 567 s on 16 vCPUs (AMD EPYC).", "r²SCAN+rVV10 potentials and edges of a bulk crystal in our DFT code, 2 runs (14 to 20 atoms): 4 to 11 s each on 16 vCPUs (AMD EPYC).", "HSE06 band edges of a bulk crystal in our DFT code (14 atoms): 18 s on 16 vCPUs (Intel Xeon).", "HSE06 band edges of a bulk crystal in our DFT code (20 atoms): 10 s on 60 vCPUs (AMD EPYC).", "r²SCAN+rVV10 relaxation of a slab in our DFT code, 5 runs (70 to 168 atoms): 43 to 438 s each on 16 vCPUs (AMD EPYC, Intel Xeon).", "r²SCAN+rVV10 single point of a slab in our DFT code, 5 runs (70 to 168 atoms): 60 to 313 s each on 16 vCPUs (Intel Xeon)."]}